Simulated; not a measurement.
{"reaction": "SiHCl2I + HI → SiCl2I2 + H2", "what": "Protolysis in the gas: the I of HI takes the place of H on Si, and that leaves with its H.", "about": "One reaction of two uncharged molecules in the gas. The first is a precursor for atomic layer or chemical vapour deposition, a fragment of one or the product of its earlier exchanges, and the other a co-reactant, etchant, by-product or radical that it may meet. Such reactions run where doses overlap, and are only analogues of those on a surface. The reaction was listed by rule, so the same pair may react faster in another way, and its molecules may never have been made. Each is taken as a monomer, though some, such as BH3 and many of Al's, dimerise. Formulas show which atoms are joined, and no multiple bonds.", "method": {"program": "PySCF 2.15.1, in Gaussian basis sets with density fitting. Elements beyond Kr have scalar-relativistic core potentials, and lighter ones no relativity.", "search": "The learned potential OrbMol-v2 searched each molecule's shapes, conformers and spins. It sought the path from random guesses with the bonds half made, and by drawing the free molecules together, and followed each saddle down on both sides. Isomers of one complex are taken to interconvert freely.", "structures": "The lowest few forms of each molecule and the lowest path's saddles were relaxed in ωB97X-D3(BJ), in def2-TZVP with def2-SVP on C and H. So were that path's intermediates, and the reactants' complex and the deepest one where the potential binds them by over 34 kJ/mol, in one whole spin. That functional also gave the harmonic vibrations (by finite differences), the dipoles, the Mayer bond orders and the Hirshfeld charges, whose free atoms are spherical, spin-restricted Hartree–Fock ones.", "energies": "Single points on those structures in def2-TZVPD, with no counterpoise correction. ωB97M-V is the main method, and each molecule has the spin that is lowest in it. Open shells are unrestricted, and so is a singlet saddle, pair's complex or molecule with a partly filled d shell, where ωB97X-D3(BJ) finds that lower. Those states were tested for stability only in that functional, from which the others start. The d⁰ molecules of Cr, Ru and Os were tested too, unless a doubt says otherwise, but are taken as open shells only where all four functionals prefer that by 8 kJ/mol or more, since exact exchange favours it. Other singlet molecules are restricted and untested. r²SCAN has no exact exchange, and usually puts barriers too low. Spin–orbit coupling is left out, but for the levels of free O, OH and halogen atoms, which are from separate first-order PBE0 runs in our DFT code.", "CCSD(T)": "On restricted Hartree–Fock orbitals with a frozen core, in def2-TZVPP, plus MP2's change on going to def2-QZVPP. It isn't extrapolated to a complete basis. Transition metals' outer s and p shells, and the d shells of Ga to Br and In to I, are correlated in these valence bases with no counterpoise correction, which overbinds their saddles and complexes (by up to 26 kJ/mol, or 39%, in a few tests in MP2).", "thermal_terms": "Ideal gases at 1 bar, of rigid rotors with unscaled harmonic vibrations, each in one conformer. The entropy of modes under about 100 cm⁻¹ is damped by Grimme's formula. All the methods share these terms.", "rates": "Transition-state theory from the free reactants over each saddle, with Eckart's tunnelling. That is in series with their meeting, as hard spheres 5 Å across, and with the products' parting, by detailed balance with such a meeting (or for a single product, with its falling apart at kT/h). They're forward rates, in the limit of high pressure, with any complex in a steady state. An error of 10 kJ/mol changes one eightfold at 300 °C. The shared entropies' error can be tenfold too, and isn't in the spread."}, "known_errors": ["Against measurements on small molecules, ωB97M-V missed three of our five marks. Its reaction enthalpies are off by 7 kJ/mol on average (8%) in 27 cases with no transition metal, which passed, and by 20 (24%) in 14 with one, which missed. Its 16 rates of abstraction are off threefold on average, which passed. Its 12 other rates are off twentyfold, and their changes between like cases by 106%, which missed. The worst are its only two of transition metals: Ti(NMe2)4 with NH3 is ten million times too slow, for no known reason, and Fe(CO)4 with H2, which changes spin, 20,000 times too fast. Its 20 activation energies are off by 7 kJ/mol (42%), which missed. In that order CCSD(T), which lacks that Ti case, is off by 6%, 16%, elevenfold, eightfold and 21%. Four more cases have no calculated rate. Nearly all the rates are of silanes and germanes, and none is of Mo, W, Ru, Rh or Ir, nor of an exchange between centres, a silylation, an addition to an oxo or a transfer of O.", "In 47 random cases with a rate, most of them small, a separate search from other random starts gave one over ten times higher in 1 (2%), by 300,000 times, and over ten times lower in 2.", "DFT refines only the potential's lowest saddle for a stage, unless that fails. "], "molecules": {"SiHCl2I": {"spin": "singlet", "reacting_bonds": ["Si–H 1.47 Å, order 0.94"], "charges_e": ["Si +0.30"], "dipole_D": 0.76, "symmetry_number": 1}, "HI": {"spin": "singlet", "reacting_bonds": ["H–I 1.61 Å, order 0.99"], "dipole_D": 0.51, "symmetry_number": 1}, "SiCl2I2": {"spin": "singlet", "reacting_bonds": ["Si–I 2.39 Å, order 1.23"], "charges_e": ["Si +0.24"], "dipole_D": 0.53, "symmetry_number": 2}, "H2": {"spin": "singlet", "reacting_bonds": ["H–H 0.76 Å, order 1.00"], "dipole_D": 0.0, "symmetry_number": 2}}, "reaction_enthalpy_at_298_K_kJ_mol": {"ωB97M-V": -55.5, "PW6B95-D3(BJ)": -61.1, "PBE0-D3(BJ)": -60.2, "r²SCAN-D4": -60.8, "CCSD(T)": -57.0, "range": "5.6 kJ/mol, 10% of their mean size", "signs": "agree"}, "of_which_zero_point_kJ_mol": -7.9, "reaction_entropy_at_298_K_J_mol_K": -35.3, "ωB97M-V_reaction_free_energy_at_1_bar_kJ_mol": {"100 °C": -42.1, "200 °C": -38.6, "300 °C": -35.2, "400 °C": -31.9}, "paths": [{"whole_spin": "singlet", "tries": 192, "path": "The lowest found. A lower one may exist.", "stages": [{"saddle_between": "the reactants' complex and the products' complex, by descents in DFT", "imaginary_mode_cm-1": "874i", "enthalpy_over_the_free_reactants_at_298_K_kJ_mol": {"ωB97M-V": 183.7, "PW6B95-D3(BJ)": 167.1, "PBE0-D3(BJ)": 156.8, "r²SCAN-D4": 158.2, "CCSD(T)": 184.5, "range": "27.7 kJ/mol, 16% of their mean size", "signs": "agree"}, "of_which_zero_point_kJ_mol": 0.8, "entropy_at_298_K_J_mol_K": -143.8, "parting": ["Si–H 1.67 Å, order 0.44", "H–I 2.02 Å, order 0.30"], "forming": ["Si–I 2.84 Å, order 0.64", "H–H 0.92 Å, order 0.42"], "other_bonds_between_the_two": ["Si–H 1.80 Å, order 0.23"], "charge_on_the_first_reactants_atoms_e": 0.14, "structure_Å": "Cl 0.00 0.00 0.00; Si -1.34 -0.55 1.40; H -2.94 -0.28 1.01; Cl -1.83 -2.46 0.76; I -0.76 -0.95 3.68; I -1.78 2.20 1.99; H -2.74 0.57 1.28"}]}], "rates": {"°C": [100, 200, 300, 400], "log10_rate_constant_cm3_per_molecule_and_s": {"ωB97M-V": [-39.5, -34.0, -30.4, -27.8], "PW6B95-D3(BJ)": [-37.1, -32.2, -28.9, -26.5], "PBE0-D3(BJ)": [-35.7, -31.0, -27.9, -25.7], "r²SCAN-D4": [-35.9, -31.2, -28.0, -25.8], "CCSD(T)": [-39.6, -34.1, -30.4, -27.9], "range": [3.9, 3.1, 2.5, 2.2]}, "ωB97M-V_log10_chance_per_collision": [-29.8, -24.4, -20.8, -18.3], "ωB97M-V_limited_at_300_°C_by": "a saddle", "ωB97M-V_tunnelling_factor_at_the_highest_saddle": [1.7, 1.4, 1.2, 1.2]}, "run_times": ["search over shapes, conformers and spins, with the learned potential OrbMol-v2, 4 runs (2 to 5 atoms): 7 to 17 s each on 4 vCPUs (AMD EPYC, Intel Xeon).", "ωB97X-D3(BJ) relaxations and vibrations, and single points in four functionals, in PySCF, 2 runs (5 atoms): 113 to 431 s each on 8 vCPUs (AMD EPYC).", "ωB97X-D3(BJ) relaxations and vibrations, and single points in four functionals, in PySCF, 2 runs (2 atoms): 8 to 11 s each on 4 vCPUs (AMD EPYC).", "search for a reaction's path, with the learned potential OrbMol-v2, 2 runs (7 atoms): 165 to 221 s each on 16 vCPUs (AMD EPYC).", "ωB97X-D3(BJ) saddle search and vibrations, and single points in four functionals, in PySCF (7 atoms): 968 s on 8 vCPUs (AMD EPYC).", "CCSD(T) in a triple-zeta basis, and MP2 in that and a quadruple-zeta one, in PySCF (7 atoms): 741 s on 16 vCPUs (Intel Xeon).", "CCSD(T) in a triple-zeta basis, and MP2 in that and a quadruple-zeta one, in PySCF, 2 runs (5 atoms): 155 to 635 s each on 8 vCPUs (AMD EPYC).", "CCSD(T) in a triple-zeta basis, and MP2 in that and a quadruple-zeta one, in PySCF, 2 runs (2 atoms): 4 to 5 s each on 4 vCPUs (AMD EPYC)."]}